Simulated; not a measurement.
{"formula": "RuPtP", "space_group": "Pnma", "property": "orbital make-up of the electronic states", "method": {"name": "r²SCAN, with Löwdin's projections of the states", "program": "our DFT code", "known_error": "In our tests on 61 crystals, our DFT code and VASP agreed within 0.05 eV on a centre and 1 point on a share nine times in ten, but another choice of orbitals often changes a share by 10 to 60% of itself, and typically moves a centre by 0.1 eV, or by 0.3 for an early metal's d and 0.7 for a metal's p."}, "notes": ["Our DFT code projects the states on free atoms' orbitals, made orthogonal by Löwdin's method, and our own script averages over energy, so counts and shares are approximate.", "A shell's centre is the mean energy of the middle 80% of its filled states, over all its element's atoms, and its marks are the means around their 10% and 90% points. Its count includes its share of the bonds, so a formally empty shell has one too.", "Energies are from the Fermi level, and states are counted down to −12 eV, or −17 for P 3p. A shell may have gaps between its marks, so its centre is a mean and needn't be a level. Weight in a distant band can pull a mark far out, and the centre too.", "Densities of states are of both spins, and are converged to about 5%, except beside narrow peaks and in dips. Those at the Fermi level are averaged over about 0.1 eV, so beside a steep edge they take in its tail.", "The rest of the states lies in shells that aren't named, such as most elements' outer s, or in no orbital, as between the atoms. Most metals' empty p shells aren't projected on, so their neighbours' counts and shares take in part of that weight.", "These states are calculated without spin–orbit coupling, which would split Pt 5d."], "caution": "The crystal's structure or ground state is in some doubt; see the notes after the results.", "structure": {"cell": {"a": 8.045, "b": 3.846, "c": 5.641}, "sites": [["Ru", "4c", 0.1247, 0.25, 0.0506], ["Pt", "4c", 0.1167, 0.25, 0.5527], ["P", "4c", 0.3567, 0.25, 0.3114]], "relaxed_in": "r²SCAN", "starting_structure": "a guess, made by putting other elements into another crystal's structure, and relaxing or resizing it with learned potentials"}, "values": {"filled_shells": {"Ru 4d": {"electrons_per_atom": 7.3, "centre_eV": -2.93, "lower_mark_eV": -6.3, "upper_mark_eV": -0.9}, "Pt 5d": {"electrons_per_atom": 8.8, "centre_eV": -4.17, "lower_mark_eV": -6.8, "upper_mark_eV": -1.8}, "P 3p": {"electrons_per_atom": 3.3, "centre_eV": -6.21, "lower_mark_eV": -7.9, "upper_mark_eV": -2.7}}, "states_at_the_fermi_level_per_eV_per_atom": 0.31, "mean_states_per_eV_per_atom_in_ranges_from_the_fermi_level": {"−1.5 to 0 eV": 0.59, "−0.3 to 0 eV": 0.35, "0 to 0.3 eV": 0.31, "0 to 1.5 eV": 0.38}, "shares_at_the_fermi_level_percent": {"Ru 4d": 58, "Pt 5d": 19, "P 3p": 9, "the rest": 14}, "states_at_the_fermi_level_per_eV_per_atom_of_its_element": {"Ru 4d": 0.53, "Pt 5d": 0.18, "P 3p": 0.08}}, "ground_state": {"method": "r²SCAN", "program": "our DFT code", "energy_above_hull_meV_per_atom": 0, "magnetic_order": "none"}, "notes_on_the_results": {"notes": ["Within 1.5 eV of the Fermi level the density of states, per eV and atom and averaged over about 0.1 eV, is highest (1.46) at the lower end of that range. Within 1.5 eV of the Fermi level it is lowest (0.19) at +0.75 eV.", "The remaining notes are on the crystal's structure and ground state.", "Learned potentials relaxed some other structures of this formula and put them higher, and DFT didn't calculate them, so one may still be lower."]}, "run_times": {"this_property": ["Our DFT code, r²SCAN single point with density of states (12 atoms, 315 k-points, 1,632-point k-mesh for the density of states): 30 s on 16 vCPUs (AMD EPYC)."]}}